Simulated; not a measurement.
{"material": "R-3m RbDyO₂(0001) on Pn-3m SiC₂N₄(110)", "family": "junctions of semiconductors and insulators", "design": {"substrate": "SiC2N4", "film": "RbDyO2", "fit": 1}, "method": "One abrupt interface between two stoichiometric slabs in vacuum, at 0 K, with the film strained to the substrate. Indices are on the axes of each space group's standard setting. Each crystal was relaxed beforehand in r²SCAN+rVV10 in VASP. The learned potential PET-MAD ranked its faces and endings, and with D3 chose the arrangement, and but for magnetic metals and some other magnets set the film's thinning and inner displacements and each slab's far face, which DFT holds as they are. r²SCAN+rVV10 in our DFT code (PAW, 480 eV, dipole correction) relaxed up to 6 Å on each side of the interface, and the same atoms of each slab alone, for up to three pairs of endings. The values are those of the pair with the highest work of separation less the cost of its two cuts, which is the potential's less what the bare slabs gain in DFT. Band edges are those of the unstrained bulk crystals in HSE06, plus any spin–orbit shift from r²SCAN in VASP, lined up by the atoms' potentials in each slab's middle, and followed to the interface along any field there.", "check_against_measurements": {"summary": "The valence offsets were compared with published measurements on 103 pairs, whatever face was measured, and the conduction offsets on 40, many of them derived from measured gaps. They were 0.91 and 0.93 eV off (root mean square). Half of the valence offsets were within 0.38 eV, but 19 missed by over 1 eV, and the worst by 3.9 eV. Sorted afterwards, those with a face that is said to be made neutral by a partly filled plane, or with a warning of a field, did no better than predicting no change, and those with a gap of over 6 eV were about 1.2 eV off. The work and the dipole are unchecked. About a fifth of the library was added after this comparison: most of its magnets, ordered alloys and semimetals, every crystal of over 24 atoms, and those with Pr, Nd or a noble gas.", "properties": {"valence offset": {"bar": "missed, with a mean error in a change of 0.92 eV, against a bar of 0.35 and 1.76 for predicting no change", "least_change_taken_as_resolved": "0.95 eV"}, "conduction offset": {"bar": "missed, with a mean error in a change of 0.70 eV, against a bar of 0.35 and 1.42 for predicting no change", "least_change_taken_as_resolved": "0.95 eV"}}}, "known_limit": "Where our DFT code holds a lanthanide's 4f shell in the core, it uses pslibrary's PAW files with an added f projector. That projector was set by agreement with VASP, so a repeat in VASP isn't wholly independent.", "warnings": ["The 4f electrons of Dy are held in the core, as for a trivalent atom, by pslibrary's PAW files with an added f projector that was set by agreement with VASP.", "Nothing tests how far the two crystals would react in time, or whether this interface could be grown. Other faces, endings or oxygen contents can give very different values."], "caution": "Some of these results are doubtful; see the notes after them.", "substrate": {"formula": "SiC2N4", "space_group": "Pn-3m", "lattice_lengths_A": [6.639, 6.639, 6.639], "face": "(110)", "cells_in_the_ending": 1, "outer_planes_before_relaxing": "N, C at 1.0 Å, N at 2.0 Å (the cut goes through a plane of N₂, and leaves it partly filled, with N)", "on_the_relaxed_bare_face": "each element's outermost atom lies at a depth of 0.0 Å for N, 0.3 Å for C and 1.4 Å for Si", "hse06_gap_eV": 5.56, "r2scan_rvv10_gap_without_spin_orbit_coupling_eV": 4.79, "spin_orbit_coupling_included": false, "bare_ionisation_energy_eV": 8.23, "bare_electron_affinity_eV": 2.67}, "film": {"formula": "RbDyO2", "space_group": "R-3m", "lattice_lengths_A": [3.466, 3.466, 19.428], "face": "(0001)", "cells_in_the_ending": 2, "outer_planes_before_relaxing": "Rb, O₂ at 2.1 Å", "on_the_relaxed_bare_face": "each element's outermost atom lies at a depth of 0.0 Å for Rb, 1.7 Å for O and 2.9 Å for Dy", "note": "The lattice lengths are the unstrained crystal's, and the bare levels the strained film's.", "hse06_gap_eV": 5.04, "r2scan_rvv10_gap_without_spin_orbit_coupling_eV": 4.04, "spin_orbit_coupling_included": true, "bare_ionisation_energy_eV": 2.27, "bare_electron_affinity_eV": -2.76}, "fit": "12 cells of RbDyO₂(0001) on 2 of SiC₂N₄(110), with [11-20] along [001], in 124.7 Å² and 256 atoms; the film is strained by +4.3% and −4.2% in the plane and +0.1% along its normal", "values": {"valence_offset_eV": 1.65, "conduction_offset_eV": 1.13, "work_of_separation_J_per_m2": 0.21, "shortest_distance_across_A": 3.0, "interface_dipole_eV": -4.31, "alignment": "staggered (type II), with the lower conduction edge in SiC₂N₄ and the higher valence edge in RbDyO₂"}, "standard_errors": {"valence_offset_eV": 0.11, "conduction_offset_eV": 0.11, "interface_dipole_eV": 0.11}, "definitions": {"valence_offset_eV": "The film's valence edge less the substrate's.", "conduction_offset_eV": "The film's conduction edge less the substrate's.", "work_of_separation_J_per_m2": "The energy to part the interface into two relaxed slabs, with the film still strained.", "shortest_distance_across_A": "The shortest distance between an atom of the substrate and one of the film.", "interface_dipole_eV": "How far joining raises the film's levels against the substrate's, from where a common vacuum level puts them.", "standard_errors": "Rough allowances for tied endings, a field in a slab, charge in r²SCAN's bands or a semimetal's gap on the k-mesh. They aren't statistical, and leave out the method's own error."}, "search": ["the learned potential PET-MAD, with D3's dispersion, relaxed 32 placings, and has a work of separation of 0.42 J/m² for this one", "SiC₂N₄ ends, before relaxing and in one cell of its face, in N, C at 1.0 Å, N at 2.0 Å (the cut goes through a plane of N₂, and leaves it partly filled, with N)", "RbDyO₂(0001) is made neutral by a partly filled outer plane, and ends, before relaxing and in 2 cells of its face, in Rb, O₂ at 2.1 Å", "the potential has no spin, and was given Y in place of Dy"], "other_endings": [], "bonding": "shortest distance across 3.00 Å (Rb–N, the film's atom first); contacts within 1.17 times their covalent radii and 0.7 Å of both atoms' shortest: Rb–N 6.4 per nm² at 3.00–3.30 Å, Rb–C 0.8 per nm² at 3.46 Å, Rb–Si 0.8 per nm² at 3.70 Å", "structure": {"cell_A": [[6.639, 0.0, 0.0], [0.0, 18.779, 0.0], [0.0, 0.0, 53.76]], "symbols": "N C N Si Si C C N N N N N N C C N N Si Si C C N N N N N N C C N N Si Si C C N N N N N N C C N N Si Si C C N N N N N C N N C N Si Si C C N N N N N N C C N N Si Si C C N N N N N N C C N N Si Si C C N N N N N N C C N N Si Si C C N N N N N C N Rb O O Dy Dy O O Rb Rb O O Dy Dy O O Rb Rb O O Dy Dy O O Rb Rb O O Dy Dy O O Rb Rb O O Dy Dy O O Rb Rb O O Dy Dy O O Rb Rb O O Dy Dy O O Rb Rb O O Dy Dy O O Rb Rb O O Dy Dy O O Rb Rb O O Dy Dy O O Rb Rb O O Dy Dy O O Rb Rb O O Dy Dy O O Rb Rb O O Dy Dy O O Rb Rb O O Dy Dy O O Rb Rb O O Dy Dy O O Rb Rb O O Dy Dy O O Rb Rb O O Dy Dy O O Rb Rb O O Dy Dy O O Rb", "substrate_atoms": 112, "positions_from_the_learned_potential_A": [[1.83, 4.97, 6.73], [1.46, 5.06, 7.85], [1.13, 5.14, 9.08], [6.59, 5.15, 10.18], [3.69, 0.44, 10.71], [4.73, 7.36, 10.31], [5.07, 2.67, 10.07], [3.88, 8.24, 10.55], [5.46, 6.46, 10.1], [4.66, 1.5, 9.96], [5.55, 3.74, 10.14], [2.43, 1.0, 11.61], [0.52, 5.23, 11.77], [1.7, 0.45, 12.43], [1.46, 4.98, 12.5], [0.97, 0.0, 13.24], [2.35, 4.69, 13.24], [0.0, 0.0, 14.61], [3.32, 4.69, 14.61], [4.98, 2.35, 14.61], [4.98, 7.04, 14.61], [4.29, 3.33, 14.61], [5.67, 1.37, 14.61], [4.29, 6.06, 14.61], [5.67, 8.02, 14.61], [2.35, 4.69, 15.97], [0.97, 0.0, 15.97], [1.66, 4.69, 16.95], [1.66, 0.0, 16.95], [0.97, 4.69, 17.94], [2.35, 0.0, 17.94], [0.0, 4.69, 19.3], [3.32, 0.0, 19.3], [4.98, 7.04, 19.3], [4.98, 2.35, 19.3], [4.29, 8.02, 19.3], [5.67, 6.06, 19.3], [4.29, 1.37, 19.3], [5.67, 3.33, 19.3], [2.31, 18.77, 20.65], [0.99, 4.69, 20.72], [1.92, 0.03, 21.78], [1.96, 4.35, 21.3], [1.55, 0.06, 22.94], [2.94, 3.91, 21.95], [0.18, 0.17, 23.89], [4.25, 4.76, 22.49], [5.64, 2.69, 23.27], [5.04, 7.27, 22.83], [5.47, 3.92, 23.22], [5.86, 1.53, 23.36], [4.22, 6.39, 22.48], [5.74, 8.16, 23.13], [0.54, 0.28, 25.51], [1.64, 0.87, 25.83], [2.14, 8.01, 26.38], [1.83, 14.36, 6.73], [1.46, 14.45, 7.85], [1.13, 14.53, 9.08], [6.59, 14.54, 10.18], [3.69, 9.83, 10.71], [4.73, 16.75, 10.31], [5.07, 12.06, 10.07], [3.88, 17.63, 10.55], [5.46, 15.85, 10.1], [4.66, 10.89, 9.96], [5.55, 13.13, 10.14], [2.43, 10.39, 11.61], [0.52, 14.62, 11.77], [1.7, 9.84, 12.43], [1.46, 14.37, 12.5], [0.97, 9.39, 13.24], [2.35, 14.08, 13.24], [0.0, 9.39, 14.61], [3.32, 14.08, 14.61], [4.98, 11.74, 14.61], [4.98, 16.43, 14.61], [4.29, 12.72, 14.61], [5.67, 10.76, 14.61], [4.29, 15.45, 14.61], [5.67, 17.41, 14.61], [2.35, 14.08, 15.97], [0.97, 9.39, 15.97], [1.66, 14.08, 16.95], [1.66, 9.39, 16.95], [0.97, 14.08, 17.94], [2.35, 9.39, 17.94], [0.0, 14.08, 19.3], [3.32, 9.39, 19.3], [4.98, 16.43, 19.3], [4.98, 11.74, 19.3], [4.29, 17.41, 19.3], [5.67, 15.45, 19.3], [4.29, 10.76, 19.3], [5.67, 12.72, 19.3], [2.35, 9.38, 20.69], [1.02, 14.11, 20.71], [1.86, 9.54, 21.76], [1.96, 14.52, 21.29], [1.4, 9.7, 22.88], [2.91, 15.03, 21.91], [0.01, 9.49, 23.8], [4.23, 14.28, 22.57], [4.99, 11.76, 23.12], [5.56, 16.43, 23.4], [4.27, 12.65, 22.65], [5.6, 10.85, 23.56], [5.41, 15.2, 23.27], [5.79, 17.58, 23.56], [0.28, 9.32, 25.43], [1.26, 8.62, 25.89], [2.64, 1.39, 26.17], [4.99, 17.11, 47.03], [4.99, 15.25, 45.1], [3.33, 18.25, 45.2], [4.99, 0.64, 44.13], [0.01, 16.25, 43.95], [4.99, 17.34, 42.84], [0.01, 1.63, 42.89], [3.33, 18.42, 40.79], [4.99, 15.29, 40.79], [3.33, 16.32, 38.7], [4.99, 0.67, 38.7], [0.01, 14.25, 37.55], [4.99, 17.38, 37.55], [0.01, 18.43, 36.41], [4.99, 15.3, 36.41], [4.99, 0.68, 34.31], [3.33, 16.33, 34.31], [4.99, 17.46, 32.35], [3.31, 1.87, 32.3], [4.99, 15.32, 30.97], [0.01, 18.45, 31.14], [4.99, 0.81, 30.15], [0.05, 16.47, 30.05], [5.06, 0.66, 27.61], [4.99, 10.85, 47.03], [4.99, 8.99, 45.1], [3.33, 11.99, 45.2], [4.99, 13.16, 44.13], [0.01, 9.99, 43.95], [4.99, 11.08, 42.84], [0.01, 14.15, 42.89], [3.33, 12.16, 40.79], [4.99, 9.03, 40.79], [3.33, 10.06, 38.7], [4.99, 13.19, 38.7], [0.01, 7.99, 37.55], [4.99, 11.12, 37.55], [0.01, 12.17, 36.41], [4.99, 9.04, 36.41], [4.99, 13.2, 34.31], [3.33, 10.07, 34.31], [4.98, 11.12, 32.32], [3.33, 14.31, 32.3], [4.99, 9.11, 31.14], [6.63, 12.21, 31.1], [4.99, 13.27, 30.08], [6.63, 10.16, 29.97], [4.83, 8.91, 27.86], [4.99, 4.59, 47.03], [4.99, 2.74, 45.1], [3.33, 5.73, 45.2], [4.99, 6.9, 44.13], [0.01, 3.73, 43.95], [4.99, 4.82, 42.84], [0.01, 7.89, 42.89], [3.33, 5.9, 40.79], [4.99, 2.77, 40.79], [3.33, 3.8, 38.7], [4.99, 6.93, 38.7], [0.01, 1.73, 37.55], [4.99, 4.86, 37.55], [0.01, 5.91, 36.41], [4.99, 2.78, 36.41], [4.99, 6.94, 34.31], [3.33, 3.81, 34.31], [4.99, 4.94, 32.34], [3.33, 8.06, 32.3], [4.99, 2.82, 31.12], [0.01, 5.98, 31.15], [4.99, 7.0, 29.97], [0.0, 3.98, 29.95], [5.01, 4.83, 28.07], [1.67, 17.11, 47.03], [1.67, 15.25, 45.1], [0.01, 18.25, 45.2], [1.67, 0.64, 44.13], [3.33, 16.25, 43.95], [1.67, 17.34, 42.84], [3.33, 1.63, 42.89], [0.01, 18.42, 40.79], [1.67, 15.29, 40.79], [0.01, 16.32, 38.7], [1.67, 0.67, 38.7], [3.33, 14.25, 37.55], [1.67, 17.38, 37.55], [3.33, 18.43, 36.41], [1.67, 15.3, 36.41], [1.67, 0.68, 34.31], [0.01, 16.33, 34.31], [1.67, 17.46, 32.38], [0.03, 1.87, 32.3], [1.67, 15.28, 31.09], [3.32, 18.45, 31.13], [1.66, 0.72, 30.03], [3.29, 16.47, 30.05], [1.69, 17.19, 28.01], [1.67, 10.85, 47.03], [1.67, 8.99, 45.1], [0.01, 11.99, 45.2], [1.67, 13.16, 44.13], [3.33, 9.99, 43.95], [1.67, 11.08, 42.84], [3.33, 14.15, 42.89], [0.01, 12.16, 40.79], [1.67, 9.03, 40.79], [0.01, 10.06, 38.7], [1.67, 13.19, 38.7], [3.33, 7.99, 37.55], [1.67, 11.12, 37.55], [3.33, 12.17, 36.41], [1.67, 9.04, 36.41], [1.67, 13.2, 34.31], [0.01, 10.07, 34.31], [1.67, 11.13, 32.3], [0.0, 14.31, 32.31], [1.66, 9.07, 31.0], [3.34, 12.21, 31.08], [1.66, 13.24, 30.05], [3.33, 10.15, 29.97], [1.58, 11.48, 27.99], [1.67, 4.59, 47.03], [1.67, 2.74, 45.1], [0.01, 5.73, 45.2], [1.67, 6.9, 44.13], [3.33, 3.73, 43.95], [1.67, 4.82, 42.84], [3.33, 7.89, 42.89], [0.01, 5.9, 40.79], [1.67, 2.77, 40.79], [0.01, 3.8, 38.7], [1.67, 6.93, 38.7], [3.33, 1.73, 37.55], [1.67, 4.86, 37.55], [3.33, 5.91, 36.41], [1.67, 2.78, 36.41], [1.67, 6.94, 34.31], [0.01, 3.81, 34.31], [1.67, 4.93, 32.31], [0.0, 8.05, 32.3], [1.67, 2.78, 30.98], [3.33, 5.98, 31.15], [1.67, 6.99, 30.05], [3.35, 3.99, 29.96], [1.72, 5.33, 27.98]], "relaxed_positions_A": [[1.83, 4.97, 6.73], [1.46, 5.06, 7.85], [1.13, 5.14, 9.08], [6.59, 5.15, 10.18], [3.69, 0.44, 10.71], [4.73, 7.36, 10.31], [5.07, 2.67, 10.07], [3.88, 8.24, 10.55], [5.46, 6.46, 10.1], [4.66, 1.5, 9.96], [5.55, 3.74, 10.14], [2.43, 1.0, 11.61], [0.52, 5.23, 11.77], [1.7, 0.45, 12.43], [1.46, 4.98, 12.5], [0.97, 0.0, 13.24], [2.35, 4.69, 13.24], [0.0, 0.0, 14.61], [3.32, 4.69, 14.61], [4.98, 2.35, 14.61], [4.98, 7.04, 14.61], [4.29, 3.33, 14.61], [5.67, 1.37, 14.61], [4.29, 6.06, 14.61], [5.67, 8.02, 14.61], [2.35, 4.69, 15.97], [0.97, 0.0, 15.97], [1.66, 4.69, 16.95], [1.66, 0.0, 16.95], [0.97, 4.69, 17.94], [2.35, 0.0, 17.94], [0.0, 4.69, 19.3], [3.32, 0.0, 19.3], [4.98, 7.04, 19.3], [4.98, 2.35, 19.3], [4.29, 8.02, 19.3], [5.67, 6.06, 19.3], [4.29, 1.37, 19.3], [5.67, 3.33, 19.3], [2.3, 18.78, 20.62], [0.97, 4.7, 20.68], [1.93, -0.04, 21.77], [2.05, 4.67, 21.24], [1.54, -0.11, 22.91], [3.06, 4.63, 21.89], [0.41, 0.12, 24.16], [4.72, 4.77, 22.27], [5.52, 2.35, 23.42], [5.36, 7.36, 23.22], [5.14, 3.5, 23.31], [5.84, 1.2, 23.58], [4.96, 6.22, 23.13], [5.7, 8.51, 23.34], [1.1, 0.65, 25.58], [1.89, 1.63, 25.79], [2.58, 7.33, 25.99], [1.83, 14.36, 6.73], [1.46, 14.45, 7.85], [1.13, 14.53, 9.08], [6.59, 14.54, 10.18], [3.69, 9.83, 10.71], [4.73, 16.75, 10.31], [5.07, 12.06, 10.07], [3.88, 17.63, 10.55], [5.46, 15.85, 10.1], [4.66, 10.89, 9.96], [5.55, 13.13, 10.14], [2.43, 10.39, 11.61], [0.52, 14.62, 11.77], [1.7, 9.84, 12.43], [1.46, 14.37, 12.5], [0.97, 9.39, 13.24], [2.35, 14.08, 13.24], [0.0, 9.39, 14.61], [3.32, 14.08, 14.61], [4.98, 11.74, 14.61], [4.98, 16.43, 14.61], [4.29, 12.72, 14.61], [5.67, 10.76, 14.61], [4.29, 15.45, 14.61], [5.67, 17.41, 14.61], [2.35, 14.08, 15.97], [0.97, 9.39, 15.97], [1.66, 14.08, 16.95], [1.66, 9.39, 16.95], [0.97, 14.08, 17.94], [2.35, 9.39, 17.94], [0.0, 14.08, 19.3], [3.32, 9.39, 19.3], [4.98, 16.43, 19.3], [4.98, 11.74, 19.3], [4.29, 17.41, 19.3], [5.67, 15.45, 19.3], [4.29, 10.76, 19.3], [5.67, 12.72, 19.3], [2.32, 9.38, 20.64], [1.02, 14.09, 20.66], [1.86, 9.61, 21.74], [2.06, 14.22, 21.27], [1.4, 9.84, 22.82], [3.02, 14.35, 21.98], [0.22, 9.57, 24.03], [4.7, 14.29, 22.39], [5.48, 11.98, 23.85], [5.63, 16.54, 23.9], [4.85, 12.92, 23.44], [6.07, 11.04, 24.37], [4.96, 15.67, 23.42], [6.27, 17.41, 24.47], [0.86, 9.01, 25.47], [1.75, 8.12, 25.7], [2.63, 2.52, 26.06], [4.79, 16.98, 46.56], [4.79, 15.13, 44.64], [3.13, 18.12, 44.73], [4.79, 0.52, 43.66], [-0.19, 16.12, 43.49], [4.79, 17.21, 42.37], [-0.19, 1.5, 42.43], [3.14, 18.29, 40.33], [4.8, 15.16, 40.33], [3.14, 16.19, 38.24], [4.8, 0.54, 38.24], [-0.18, 14.12, 37.09], [4.79, 17.25, 37.09], [-0.19, 18.3, 35.94], [4.79, 15.17, 35.94], [4.8, 0.56, 33.85], [3.14, 16.2, 33.85], [4.79, 17.29, 31.81], [3.1, 1.69, 31.75], [4.8, 15.2, 30.49], [-0.19, 18.33, 30.64], [4.8, 0.66, 29.62], [-0.14, 16.33, 29.58], [5.05, 1.09, 27.11], [4.79, 10.72, 46.56], [4.79, 8.87, 44.64], [3.13, 11.86, 44.73], [4.79, 13.03, 43.66], [-0.19, 9.86, 43.49], [4.79, 10.95, 42.37], [-0.19, 14.02, 42.43], [3.14, 12.03, 40.33], [4.8, 8.9, 40.33], [3.14, 9.93, 38.24], [4.8, 13.06, 38.24], [-0.18, 7.86, 37.09], [4.79, 10.99, 37.09], [-0.19, 12.04, 35.94], [4.79, 8.91, 35.94], [4.8, 13.07, 33.85], [3.14, 9.94, 33.85], [4.8, 10.99, 31.81], [3.15, 14.16, 31.78], [4.8, 8.95, 30.65], [6.45, 12.05, 30.61], [4.81, 13.13, 29.61], [6.45, 10.03, 29.51], [4.79, 8.88, 27.37], [4.79, 4.46, 46.56], [4.79, 2.61, 44.64], [3.13, 5.6, 44.73], [4.79, 6.78, 43.66], [-0.19, 3.6, 43.49], [4.79, 4.69, 42.37], [-0.19, 7.76, 42.43], [3.14, 5.77, 40.33], [4.8, 2.64, 40.33], [3.14, 3.67, 38.24], [4.8, 6.8, 38.24], [-0.18, 1.6, 37.09], [4.79, 4.73, 37.09], [-0.19, 5.78, 35.94], [4.79, 2.65, 35.94], [4.8, 6.81, 33.85], [3.14, 3.68, 33.85], [4.79, 4.77, 31.81], [3.13, 7.9, 31.78], [4.78, 2.71, 30.61], [-0.19, 5.83, 30.63], [4.79, 6.89, 29.51], [-0.23, 3.82, 29.43], [4.62, 4.91, 27.45], [1.47, 16.98, 46.56], [1.47, 15.13, 44.64], [-0.19, 18.12, 44.73], [1.47, 0.52, 43.66], [3.13, 16.12, 43.49], [1.47, 17.21, 42.37], [3.13, 1.5, 42.43], [-0.18, 18.29, 40.33], [1.48, 15.16, 40.33], [-0.18, 16.19, 38.24], [1.48, 0.54, 38.24], [3.13, 14.12, 37.09], [1.47, 17.25, 37.09], [3.13, 18.3, 35.94], [1.47, 15.17, 35.94], [1.48, 0.56, 33.85], [-0.18, 16.2, 33.85], [1.48, 17.3, 31.84], [-0.17, 1.7, 31.76], [1.48, 15.15, 30.59], [3.13, 18.33, 30.62], [1.46, 0.57, 29.52], [3.1, 16.32, 29.57], [1.46, 17.09, 27.49], [1.47, 10.72, 46.56], [1.47, 8.87, 44.64], [-0.19, 11.86, 44.73], [1.47, 13.03, 43.66], [3.13, 9.86, 43.49], [1.47, 10.95, 42.37], [3.13, 14.02, 42.43], [-0.18, 12.03, 40.33], [1.48, 8.9, 40.33], [-0.18, 9.93, 38.24], [1.48, 13.06, 38.24], [3.13, 7.86, 37.09], [1.47, 10.99, 37.09], [3.13, 12.04, 35.94], [1.47, 8.91, 35.94], [1.48, 13.07, 33.85], [-0.18, 9.94, 33.85], [1.48, 11.0, 31.78], [-0.19, 14.16, 31.78], [1.48, 8.9, 30.5], [3.15, 12.04, 30.59], [1.48, 13.11, 29.58], [3.15, 10.02, 29.49], [1.41, 11.29, 27.47], [1.47, 4.46, 46.56], [1.47, 2.61, 44.64], [-0.19, 5.6, 44.73], [1.47, 6.78, 43.66], [3.13, 3.6, 43.49], [1.47, 4.69, 42.37], [3.13, 7.76, 42.43], [-0.18, 5.77, 40.33], [1.48, 2.64, 40.33], [-0.18, 3.67, 38.24], [1.48, 6.8, 38.24], [3.13, 1.6, 37.09], [1.47, 4.73, 37.09], [3.13, 5.78, 35.94], [1.47, 2.65, 35.94], [1.48, 6.81, 33.85], [-0.18, 3.68, 33.85], [1.46, 4.75, 31.77], [-0.18, 7.89, 31.77], [1.47, 2.66, 30.47], [3.13, 5.83, 30.65], [1.47, 6.83, 29.55], [3.15, 3.85, 29.49], [1.4, 4.96, 27.44]], "largest_force_eV_per_A": 0.327}, "notes_on_the_results": {"warnings": ["The slab of SiC₂N₄ carries a field, by which its levels are put 0.71 eV higher at the interface than in its middle. The values are less sure for that.", "Alone, the slab of SiC₂N₄ has states deep in its gap, as a face that isn't fully reconstructed does. Its bare levels, the dipole and the work may therefore be far from a real surface's, and so may the line-up where the crystals hardly bond.", "Alone, the slab of RbDyO₂ has states deep in its gap, as a face that isn't fully reconstructed does. Its bare levels, the dipole and the work may therefore be far from a real surface's, and so may the line-up where the crystals hardly bond.", "The joined cell has next to no gap in r²SCAN, so the offsets depend on how the states there are filled.", "The joined cell has rearranged, moving an atom of N in SiC₂N₄ by 2.8 Å and an atom of Rb in RbDyO₂ by 2.6 Å, and another search could end elsewhere.", "The crystals have begun to react or mix, and the values include that. These atoms have lost at least half of their shortest bonds to their own crystal, and are bonded to the other: 1 Rb of RbDyO₂ (from O to N).", "Alone, the slab of SiC₂N₄ has rearranged, moving an atom of N by 3.2 Å. Its bare levels are that slab's, and the work is measured against it.", "In the joined cell, through much of the slab of SiC₂N₄, some distances between neighbours have changed by about 0.4 Å beyond any strain, so it may no longer have the structure that is named.", "Alone, the slab of RbDyO₂ has rearranged, moving an atom of Rb by 3.3 Å. Its bare levels are that slab's, and the work is measured against it.", "Relaxation hadn't settled in the joined cell (0.33 eV/Å)."]}, "run_times": ["structure search with the learned potential PET-MAD and D3 (256 atoms): 1,020 s on 16 vCPUs (Intel Xeon).", "r²SCAN+rVV10 potentials and edges of a bulk crystal in our DFT code, 2 runs (4 to 14 atoms): 5 to 6 s each on 16 vCPUs (AMD EPYC).", "HSE06 band edges of a bulk crystal in our DFT code (14 atoms): 7 s on 16 vCPUs (AMD EPYC).", "HSE06 band edges of a bulk crystal in our DFT code (4 atoms): 16 s on 16 vCPUs (AMD EPYC).", "r²SCAN+rVV10 relaxation of a slab in our DFT code, 4 runs (112 to 256 atoms): 834 to 4,219 s each on 16 vCPUs (Intel Xeon).", "r²SCAN+rVV10 single point of a slab in our DFT code, 3 runs (112 to 256 atoms): 125 to 712 s each on 16 vCPUs (Intel Xeon).", "r²SCAN+rVV10 relaxation of a slab in our DFT code (144 atoms): 2,386 s on 16 vCPUs (Intel Xeon)."]}